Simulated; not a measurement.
{"formula": "ZrVAt6", "space_group": "P-31m", "property": "magnetic ground state among collinear orders", "method": {"name": "r²SCAN+rVV10", "program": "dft", "known_error": "On insulators without a U in our tests, it told rightly whether a magnet has a net moment or is an antiferromagnet in 124 of 135, missed measured ordered moments by 0.4 μB on average, and gave an order to 9 of 22 that really have none."}, "notes": ["The moments are spins alone, and a site's is that within a sphere whose radius is about 0.4 of its atom's shortest bond.", "The values with spin–orbit coupling rest on a further run, with no atom moved and the spins started along c. All the others leave it out.", "Nearly all the compounds of At from which the hull is built are copies of like elements' compounds, so a missing competing phase is likelier than usual.", "Spin–orbit coupling, left out unless a result names it, is strong in At. In our r²SCAN tests it raised four astatides' formation energies by 0.2 eV per At atom, lowered KAtF₄'s by as much, and narrowed the astatides' gaps by up to 0.9 eV.", "The ground state's band edges weren't searched for again with spin–orbit coupling, so its gap with that may be too wide. The ground state's two gaps alone don't show whether spin–orbit coupling has inverted the bands.", "Without a U, the gap in r²SCAN+rVV10 of a compound with moments on an open d shell can be several times too narrow.", "With spin–orbit coupling a gap in r²SCAN+rVV10 is usually too narrow, unless the bands are inverted, so it needn't be nearer the real one than the gap without."], "caution": "Some of these results are doubtful; see the notes after them.", "values": {"magnetic_order": "antiferromagnetic", "kind_of_order_is_decided_in_this_method": true, "net_moment_μB_per_formula_unit": 0.0, "site_moments_μB": {"V": [2.56, -2.56]}, "with_spin_orbit": {"sizes_of_spin_moments_μB": {"V": 2.57}}, "without_it_on_the_same_k_points": {"sizes_of_spin_moments_μB": {"V": 2.56}}, "list_of_orders": [{"order": "the ground state's order (spins opposed in all of the V–V pairs at 6.86 Å and none at 7.36 Å)", "energy_meV_per_magnetic_atom": -39}, {"order": "spins opposed in all of the V–V pairs at 6.86 Å and 2/3 at 7.36 Å", "energy_meV_per_magnetic_atom": -37}, {"order": "spins opposed in none of the V–V pairs at 6.86 Å and 2/3 at 7.36 Å", "energy_meV_per_magnetic_atom": -0.6}, {"order": "parallel spins", "energy_meV_per_magnetic_atom": 0}]}, "structure": {"cell": {"a": 7.364, "c": 6.828}, "sites": [["Zr", "1a", 0, 0, 0], ["V", "1b", 0, 0, 0.5], ["At", "6k", 0.325, 0, 0.2548]], "relaxed_in": "r²SCAN+rVV10", "starting_structure": "a guess, made by putting other elements into another crystal's structure, with its cell estimated from like compounds, by learned potentials and a fit to DFT's volumes"}, "ground_state": {"method": "r²SCAN+rVV10", "program": "dft", "energy_above_hull_meV_per_atom": 0}, "notes_on_the_results": {"notes": ["By their coarse meshes of k-points, the list's energies can be several meV off.", "Spins are opposed in all of the V–V pairs at 6.83 Å and in none at 7.36 Å. The spins form alternating (001) layers, 6.8 Å apart. With its spins parallel, the net moment is 3.00 μB per formula unit, which counts the spin outside the spheres too.", "This is the lowest state found from five collinear starts. The list's distances and energies, per V, are from rougher runs with fewer k-points, on the structure relaxed from parallel spins. With the two compared states relaxed and with the full k-points, this state lies 40 meV per V below parallel spins. The list leaves out the state without moments, which lies at +1822."]}}